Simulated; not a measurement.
{"formula": "NiPd2Pt", "space_group": "P4mm", "property": "plasma frequency and Fermi velocity", "method": {"name": "r²SCAN", "program": "The DFT code and BoltzTraP2 26.3.1", "known_error": "In our tests on 28 metals, its plasma frequencies missed the measured ones by 13% in the median and were mostly too high, most of all in the magnets Fe and FeSn, at 1.7 and 2.6 times the measured."}, "notes": ["BoltzTraP2 interpolated the bands from 819 irreducible k-points. The sums over the Fermi surface are at 300 K, without spin–orbit coupling. The plasma frequency is Drude's, unscreened. All electrons are taken to have one mean free path λ, which isn't calculated. Correlations that make electrons heavier are left out.", "These are the figures of the magnetic order that is given, and can change much with that order.", "The remaining notes are on the crystal's structure and ground state.", "r²SCAN can give a metal moments that are too large, or that the real one lacks, and can choose the wrong order."], "structure": {"cell": {"a": 2.743, "c": 7.466}, "sites": [["Ni", "1a", 0, 0, 0], ["Pd", "1a", 0, 0, 0.4996], ["Pd", "1b", 0.5, 0.5, 0.7702], ["Pt", "1b", 0.5, 0.5, 0.2275]], "relaxed_in": "r²SCAN", "starting_structure": "a guess, made by putting other elements into another crystal's structure, and relaxing or resizing it with learned potentials"}, "values": {"plasma_frequency_eV": 6.6, "rms_fermi_velocity_1e5_m_per_s": 5.77, "resistivity_times_mean_free_path_1e-16_ohm_m2": 7.45, "lowest_plasma_frequency_eV": 5.87, "highest_plasma_frequency_eV": 6.94, "resistivity_times_mean_free_path_along_best_axis_1e-16_ohm_m2": 6.69, "resistivity_times_mean_free_path_along_worst_axis_1e-16_ohm_m2": 9.65, "spin_polarisation_of_current_percent": 14}, "ground_state": {"method": "r²SCAN", "program": "dft", "energy_above_hull_meV_per_atom": 0, "magnetic_order": "ferromagnetic"}, "notes_on_the_results": {"notes": ["The plasma frequency is 6.94 eV in the ab plane and 5.87 along c, with a root mean square of 6.60.", "The resistivity times λ is 6.69 × 10⁻¹⁶ Ω m² in the ab plane and 9.65 along c, with a harmonic mean of 7.45.", "The mean plasma frequency is 4.99 eV for the majority spin and 4.32 eV for the minority spin, which add in squares. In these sums the two spins have 0.17 and 0.53 states per eV and atom, with root-mean-square velocities of 8.91 and 4.33 × 10⁵ m/s. With one relaxation time, the current's spin polarisation is 14%, in favour of the majority spin."]}, "run_times": {"this_property": ["r²SCAN single point with band energies, 5 runs (4 atoms, 3,888 k-points, spin-polarised): from 15 s (bands at 140 k-points) to 29 s (bands at 819 k-points) on 16 vCPUs (AMD EPYC), summing to 1.8 min.", "BoltzTraP2, band interpolation and Boltzmann transport, 3 runs (4 atoms, 19 bands): from 23 s (315 irreducible k-points) to 37 s (140 irreducible k-points) on 4 vCPUs (AMD EPYC), summing to 95 s.", "Together these used 36 vCPU-minutes."]}}